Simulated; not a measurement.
{"formula": "KCe2N3", "space_group": "P6_3/mmc", "property": "orbital make-up of the electronic states", "method": {"name": "r²SCAN, with Löwdin's projections of the states", "program": "our DFT code", "known_error": "In our tests on 61 crystals, our DFT code and VASP agreed within 0.05 eV on a centre and 1 point on a share nine times in ten, but another choice of orbitals often changes a share by 10 to 60% of itself, and typically moves a centre by 0.1 eV, or by 0.3 for an early metal's d and 0.7 for a metal's p."}, "notes": ["Our DFT code projects the states on free atoms' orbitals, made orthogonal by Löwdin's method, and our own script averages over energy, so counts and shares are approximate.", "A shell's centre is the mean energy of the middle 80% of its filled states, over all its element's atoms, and its marks are the means around their 10% and 90% points. Its count includes its share of the bonds, so a formally empty shell has one too.", "What a shell has below the lowest energy that is counted, as in the 2s bands of N, O and F, is left out, so its count can be short.", "Energies are from the valence-band top, and states are counted down to −12 eV, or −17 for K 3p. A shell may have gaps between its marks, so its centre is a mean and needn't be a level. Weight in a distant band can pull a mark far out, and the centre too.", "The shares of the highest filled and the lowest empty state are means over any states that are degenerate with them. Those within 0.3 eV can differ, since a flatter band nearby can outweigh that state.", "The rest of the states lies in shells that aren't named, such as most elements' outer s, or in no orbital, as between the atoms. Most metals' empty p shells aren't projected on, so their neighbours' counts and shares take in part of that weight.", "The d shell of Ce is wide enough to take in part of the neighbours' states, so its weight in the filled states can be too high.", "These states are calculated without spin–orbit coupling, which would split Ce 4f.", "The remaining notes are on the crystal's structure and ground state.", "The gap in r²SCAN is typically 20 to 30% too narrow, by our tests."], "values": {"filled_shells": {"K 3p": {"electrons_per_atom": 6.0, "centre_eV": -13.97, "lower_mark_eV": -14.3, "upper_mark_eV": -13.8}, "Ce 5d": {"electrons_per_atom": 1.8, "centre_eV": -1.95, "lower_mark_eV": -7.4, "upper_mark_eV": -0.7}, "Ce 4f": {"electrons_per_atom": 0.9, "centre_eV": -0.79, "lower_mark_eV": -2.0, "upper_mark_eV": -0.3}, "N 2p": {"electrons_per_atom": 3.9, "centre_eV": -1.27, "lower_mark_eV": -2.3, "upper_mark_eV": -0.3}}, "shares_within_0.3_eV_of_the_valence_band_top_percent": {"N 2p": 69, "Ce 4f": 18, "Ce 5d": 5, "the rest": 8}, "shares_within_0.3_eV_of_the_conduction_band_bottom_percent": {"Ce 4f": 92, "Ce 5d": 6, "N 2p": 1, "the rest": 1}, "shares_of_the_highest_filled_state_percent": {"N 2p": 79, "Ce 4f": 8, "the rest": 12}, "shares_of_the_lowest_empty_state_percent": {"Ce 4f": 81, "Ce 5d": 17, "N 2p": 1, "the rest": 1}}, "structure": {"cell": {"a": 3.626, "c": 18.522}, "sites": [["K", "2b", 0, 0, 0.25], ["Ce", "4f", "1/3", "2/3", 0.0816], ["N", "2a", 0, 0, 0], ["N", "4f", "1/3", "2/3", 0.6329]], "relaxed_in": "r²SCAN", "starting_structure": "a guess, made by putting other elements into another crystal's structure, and relaxing or resizing it with learned potentials"}, "ground_state": {"method": "r²SCAN", "program": "our DFT code", "energy_above_hull_meV_per_atom": 0, "magnetic_order": "none"}, "notes_on_the_results": {"notes": ["The highest energy at which K 3p holds most of the states is −13.78 eV, and the next band begins 0.80 eV above that."]}, "run_times": {"this_property": ["Our DFT code, r²SCAN single point with density of states (12 atoms, 192 k-points, 972-point k-mesh for the density of states): 26 s on 16 vCPUs (Intel Xeon)."]}}